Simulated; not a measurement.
{"formula": "FrRbTeF6", "space_group": "P3", "property": "orbital make-up of the electronic states", "method": {"name": "r²SCAN, with Löwdin's projections of the states", "program": "our DFT code", "known_error": "In our tests on 61 crystals, our DFT code and VASP agreed within 0.05 eV on a centre and 1 point on a share nine times in ten, but another choice of orbitals often changes a share by 10 to 60% of itself, and typically moves a centre by 0.1 eV, or by 0.3 for an early metal's d and 0.7 for a metal's p."}, "notes": ["Our DFT code projects the states on free atoms' orbitals, made orthogonal by Löwdin's method, and our own script averages over energy, so counts and shares are approximate.", "A shell's centre is the mean energy of the middle 80% of its filled states, over all its element's atoms, and its marks are the means around their 10% and 90% points. Its count includes its share of the bonds, so a formally empty shell has one too.", "What a shell has below the lowest energy that is counted, as in the 2s bands of N, O and F, is left out, so its count can be short.", "Energies are from the valence-band top, and states are counted down to −12 eV, or −17 for Rb 4p and Te 5s. A shell may have gaps between its marks, so its centre is a mean and needn't be a level. Weight in a distant band can pull a mark far out, and the centre too.", "The shares of the highest filled and the lowest empty state are means over any states that are degenerate with them. Those within 0.3 eV can differ, since a flatter band nearby can outweigh that state.", "The rest of the states lies in shells that aren't named, such as most elements' outer s, or in no orbital, as between the atoms. Most metals' empty p shells aren't projected on, so their neighbours' counts and shares take in part of that weight.", "These states are calculated without spin–orbit coupling, which would split Rb 4p and Te 5p.", "The remaining notes are on the crystal's structure and ground state.", "Nearly all the compounds of Fr from which the hull is built are copies of like elements' compounds, so a missing competing phase is likelier than usual.", "The gap of a halide in r²SCAN is typically 25 to 35% too narrow, by our tests.", "With spin–orbit coupling a gap in r²SCAN is usually too narrow, so it needn't be nearer the real one than the gap without."], "structure": {"cell": {"a": 6.701, "c": 4.442}, "sites": [["Fr", "1a", 0, 0, 0], ["Rb", "1b", "1/3", "2/3", 0.3968], ["Te", "1c", "2/3", "1/3", 0.7672], ["F", "3d", 0.0223, 0.4686, 0.8937], ["F", "3d", 0.4113, 0.2364, 0.4774]], "relaxed_in": "r²SCAN", "starting_structure": "a guess, made by putting other elements into another crystal's structure, with its cell estimated from like compounds, by learned potentials and a fit to DFT's volumes"}, "values": {"filled_shells": {"Rb 4p": {"electrons_per_atom": 6.0, "centre_eV": -8.29, "lower_mark_eV": -8.4, "upper_mark_eV": -8.1}, "Te 5s": {"electrons_per_atom": 1.6, "centre_eV": -8.0, "lower_mark_eV": -10.7, "upper_mark_eV": -0.1}, "Te 5p": {"electrons_per_atom": 1.5, "centre_eV": -5.4, "lower_mark_eV": -6.1, "upper_mark_eV": -2.1}, "F 2p": {"electrons_per_atom": 5.7, "centre_eV": -3.19, "lower_mark_eV": -5.7, "upper_mark_eV": -1.8}}, "shares_within_0.3_eV_of_the_valence_band_top_percent": {"F 2p": 69, "Te 5s": 22, "Te 5p": 6, "the rest": 3}, "shares_within_0.3_eV_of_the_conduction_band_bottom_percent": {"Te 5p": 53, "F 2p": 21, "Te 5s": 3, "the rest": 23}, "shares_of_the_highest_filled_state_percent": {"F 2p": 70, "Te 5s": 23, "Te 5p": 5, "the rest": 2}, "shares_of_the_lowest_empty_state_percent": {"Te 5p": 58, "F 2p": 23, "Te 5s": 5, "the rest": 14}}, "ground_state": {"method": "r²SCAN", "program": "our DFT code", "energy_above_hull_meV_per_atom": 3, "magnetic_order": "none"}, "notes_on_the_results": {"notes": ["The highest energy at which Rb 4p holds most of the states is −8.10 eV, and the next band begins 1.80 eV above that."]}, "run_times": {"this_property": ["Our DFT code, r²SCAN single point with density of states (9 atoms, 150 k-points, 1,300-point k-mesh for the density of states): 34 s on 16 vCPUs (Intel Xeon)."]}}